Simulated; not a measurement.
{"title": "Ordered monolayers of R–PO(OH)₂ (R = 11-hydroxyundecyl) on bare anatase TiO₂(101)", "method": "Plane-wave PAW DFT in VASP 6.6.1, at 0 K with no vibrations. rev-vdW-DF2 relaxed the structures, and r²SCAN+rVV10, optB88-vdW and BEEF-vdW are single points on those. The three vdW-DFs use VASP's recommended PAW datasets at 500 eV, and r²SCAN+rVV10 harder ones at 600 eV. The single points have real-space projectors, a dipole correction and on a metal a finer mesh of k-points than the relaxations. Smearing is Gaussian, of 0.15 eV on a metal and otherwise 0.03, and energies are extrapolated to none. At each density, rigid molecules with extended chains were packed from random starts, the learned potential PET-MAD-S with D3 relaxed and varied the best of those, and DFT relaxed the lowest few. The free molecule is the lowest of up to four conformers, with its chain extended. A second search on the potential began from the lowest arrangements of the heads and their protons that it had found with ethyl tails.", "known_errors": "This kind of calculation missed our marks against measured monolayers, each of which was compared at its measured density, or else at the one with the lowest energy per molecule. For 33 layers the change of work function was off by 0.5 to 0.6 eV (69 to 87%, by the functional), mostly too negative, which is about as poor as guessing one value. Only 8 of those were measured from a clean face, and there rev-vdW-DF2 was off by 0.4 eV (56%). The tilts of 22 were off by 23° (109%), mostly too large. The thicknesses of 13 were off by 18%, and the densities of 18 by 19%, both mostly too small. The energies are unchecked. A second, harder search of 55 random layers found a packing over 0.1 eV lower for 3 of them, by up to 0.3 eV (16%). It moved their changes of work function, which depend strongly on the packing, by about 0.14 eV (12%) on average, and by up to 1.6 eV. Finer k-points moved 16 layers' energies by at most 0.02 eV (0.3% on average). The layer is a perfect crystal with at most three molecules in its cell, on a flat face. So small a cell can space the heads unevenly, which overstates a layer's crowding. A real layer has disordered chains, domains and pinholes, and may rebuild the face, as thiolates do on Cu, Ag and Au by binding adatoms. The search started from the stated form of the head, with acidic protons free to move, so another form may be lower. No barrier to forming the layer, or to its falling apart, was calculated. The energies leave out the entropy that a gas loses on binding, and any solvent, so they don't by themselves say which density forms. ", "face": {"name": "bare anatase TiO₂(101)", "made": "The slab was cut from the bulk crystal, with 4 corrugated layers, of which the lowest is held. Its back is bare and relaxed. It keeps the lattice constants of r²SCAN+rVV10, and was relaxed again in each layer's own cell."}, "molecule": {"formula": "C₁₁H₂₅O₄P", "smiles": "OP(=O)(O)CCCCCCCCCCCO", "R": "11-hydroxyundecyl"}, "equation": "R–PO(OH)₂ → RPO₃H* + H*", "notation": "* marks what is on the face, and a negative energy is downhill from the clean face and the gas. The H* is on one of the face's anions. A tilt is from the face's normal, and the thickness runs from the clean face's highest atom to each molecule's highest, both other than H, and is averaged over the cell's molecules. The change of work function is that of the vacuum level over the face, against that under the slab. It leaves out band bending.", "layers": [{"molecules_per_nm²": 5.17, "area_per_molecule_Å²": 19.3, "molecules_in_the_cell": 2, "k_points": "3×3", "energy_of_the_equation_per_molecule_eV": {"rev-vdW-DF2": -2.86, "r²SCAN+rVV10": -3.08, "optB88-vdW": -3.41, "BEEF-vdW": -2.02}, "energy_per_area_in_rev-vdW-DF2_eV_per_nm²": -14.8, "change_of_work_function_eV": {"rev-vdW-DF2": -0.81, "r²SCAN+rVV10": -0.8, "optB88-vdW": -0.8, "BEEF-vdW": -0.75}, "tilt_of_each_tail_degrees": [24, 24], "thickness_Å": 16.6, "gauche_bonds_within_the_cell's_tails": 0, "each_molecule's_bonds_to_the_face_Å": ["O–Ti 2.01", "O–Ti 2.11"], "packings_relaxed_with_the_potential": 479, "DFT's_other_packings_above_it_eV_per_molecule": [0.0, 0.0], "notes_on_the_results": {"doubts": ["Protons moved as it relaxed. In each cell the molecules have given 1 to the face, where by the equation they give 2. The values are of the relaxed structure."]}}, {"molecules_per_nm²": 3.45, "area_per_molecule_Å²": 29.0, "molecules_in_the_cell": 2, "k_points": "2×3", "energy_of_the_equation_per_molecule_eV": {"rev-vdW-DF2": -3.06, "r²SCAN+rVV10": -3.3, "optB88-vdW": -3.6, "BEEF-vdW": -2.42}, "energy_per_area_in_rev-vdW-DF2_eV_per_nm²": -10.5, "change_of_work_function_eV": {"rev-vdW-DF2": -1.66, "r²SCAN+rVV10": -1.63, "optB88-vdW": -1.66, "BEEF-vdW": -1.57}, "tilt_of_each_tail_degrees": [54, 51], "thickness_Å": 11.6, "gauche_bonds_within_the_cell's_tails": 0, "each_molecule's_bonds_to_the_face_Å": ["O–Ti 1.94", "O–Ti 2.01, O–Ti 2.05"], "packings_relaxed_with_the_potential": 480, "DFT's_other_packings_above_it_eV_per_molecule": [0.05, 0.14]}, {"molecules_per_nm²": 2.58, "area_per_molecule_Å²": 38.7, "molecules_in_the_cell": 1, "k_points": "3×3", "energy_of_the_equation_per_molecule_eV": {"rev-vdW-DF2": -3.1, "r²SCAN+rVV10": -3.42, "optB88-vdW": -3.66, "BEEF-vdW": -2.37}, "energy_per_area_in_rev-vdW-DF2_eV_per_nm²": -8.0, "change_of_work_function_eV": {"rev-vdW-DF2": -0.79, "r²SCAN+rVV10": -0.76, "optB88-vdW": -0.78, "BEEF-vdW": -0.73}, "tilt_of_each_tail_degrees": [64], "thickness_Å": 8.9, "gauche_bonds_within_the_cell's_tails": 0, "each_molecule's_bonds_to_the_face_Å": ["O–Ti 2.01, O–Ti 2.02"], "packings_relaxed_with_the_potential": 236, "DFT's_other_packings_above_it_eV_per_molecule": [0.0, 0.1]}], "between_the_densities": {"molecules_per_nm²_with_the_lowest_energy_per_molecule": {"rev-vdW-DF2": 2.58, "r²SCAN+rVV10": 2.58, "optB88-vdW": 2.58, "BEEF-vdW": 3.45}, "one_density_is_within_0.05_eV_of_the_lowest_in_every_method": true, "energy_of_each_added_molecule_eV": {"from 2.58 to 3.45 per nm²": {"rev-vdW-DF2": -2.9, "r²SCAN+rVV10": -2.9, "optB88-vdW": -3.4, "BEEF-vdW": -2.6}, "from 3.45 to 5.17 per nm²": {"rev-vdW-DF2": -2.5, "r²SCAN+rVV10": -2.6, "optB88-vdW": -3.0, "BEEF-vdW": -1.2}}, "note": "An added molecule's energy is a small difference between two layers, which magnifies their errors several times."}, "structure_of_one_layer": {"molecules_per_nm²": 5.17, "cell_Å": [[1.888, 5.124, 0.0], [-7.55, 0.0, 0.0], [0.0, 0.0, 48.0]], "atoms_Å": ["O -3.78 1.53 1.00 held", "Ti -3.78 3.12 1.88 held", "O -5.66 3.63 1.66 held", "O -3.78 5.08 2.40 held", "Ti -3.78 0.34 2.41 held", "O -3.78 2.17 3.38 held", "O -5.67 5.04 4.48", "Ti -0.00 1.65 5.33", "O -5.66 2.07 5.39", "O -0.00 3.57 5.99", "Ti -5.67 3.94 6.08", "O 0.00 0.63 6.89", "O -5.66 3.55 8.04", "Ti -0.00 0.23 8.83", "O -5.66 0.63 8.95", "O -0.00 2.11 9.53", "Ti -5.67 2.50 9.68", "O -5.69 4.32 10.42", "O -5.71 2.13 11.60", "Ti -5.64 3.96 12.39", "O 0.01 4.39 12.52", "O -0.00 0.70 13.24", "Ti -5.67 1.16 13.26", "O -5.62 2.89 13.95", "O -0.00 1.53 1.00 held", "Ti -0.00 3.12 1.88 held", "O -1.89 3.63 1.66 held", "O -0.00 5.08 2.40 held", "Ti -0.00 0.34 2.41 held", "O -0.00 2.17 3.38 held", "O -1.89 5.04 4.48", "Ti -3.78 1.66 5.32", "O -1.89 2.07 5.40", "O -3.78 3.57 5.98", "Ti -1.89 3.93 6.07", "O -3.78 0.64 6.89", "O -1.91 3.56 8.04", "Ti -3.78 0.25 8.81", "O -1.89 0.64 8.92", "O -3.78 2.11 9.56", "Ti -1.88 2.49 9.65", "O -1.85 4.32 10.41", "O -1.86 2.14 11.62", "Ti -1.89 4.05 12.32", "O -3.78 4.38 12.42", "O -3.77 0.75 13.04", "Ti -1.88 1.13 13.21", "O -1.89 2.95 13.96", "O -5.47 0.39 15.11", "P -5.37 0.87 16.54", "O -4.11 1.85 16.65", "O -6.58 1.67 17.10", "C -5.18 -0.47 17.71", "C -5.24 -0.08 19.19", "C -5.17 -1.32 20.08", "C -5.25 -1.03 21.58", "C -5.20 -2.31 22.43", "C -5.25 -2.06 23.94", "C -5.25 -3.36 24.74", "C -5.27 -3.16 26.26", "C -5.34 -4.47 27.03", "C -5.19 -4.32 28.55", "C -5.26 -5.68 29.25", "O -4.72 -5.67 30.59", "H -7.20 2.32 16.57", "H -4.24 -0.99 17.46", "H -5.98 -1.18 17.47", "H -6.18 0.47 19.39", "H -4.42 0.62 19.46", "H -6.00 -2.01 19.80", "H -4.24 -1.88 19.86", "H -6.18 -0.48 21.80", "H -4.42 -0.36 21.87", "H -6.04 -2.97 22.13", "H -4.28 -2.87 22.18", "H -4.39 -1.44 24.24", "H -6.16 -1.48 24.18", "H -6.13 -3.97 24.45", "H -4.37 -3.96 24.47", "H -4.36 -2.60 26.56", "H -6.13 -2.52 26.54", "H -6.29 -4.99 26.80", "H -4.53 -5.14 26.67", "H -5.97 -3.64 28.95", "H -4.22 -3.86 28.78", "H -4.63 -6.40 28.71", "H -6.29 -6.07 29.26", "H -5.25 -5.09 31.15", "O -0.60 3.41 16.13", "P 0.24 4.70 16.25", "O 1.74 4.33 16.03", "O -0.22 5.80 15.26", "C 0.20 5.31 17.95", "C 0.42 4.17 18.94", "C 0.38 4.58 20.42", "C 0.48 3.34 21.31", "C 0.43 3.61 22.81", "C 0.46 2.31 23.62", "C 0.43 2.51 25.14", "C 0.41 1.20 25.91", "C 0.43 1.38 27.43", "C 0.28 0.06 28.20", "C 0.32 0.25 29.71", "O 0.01 -0.97 30.41", "H -1.47 6.69 16.04", "H -0.77 5.80 18.12", "H 0.98 6.08 18.04", "H 1.39 3.68 18.73", "H -0.34 3.38 18.78", "H 1.20 5.28 20.64", "H -0.56 5.12 20.63", "H 1.42 2.80 21.07", "H -0.34 2.64 21.04", "H 1.27 4.26 23.11", "H -0.50 4.17 23.06", "H -0.40 1.68 23.33", "H 1.36 1.74 23.35", "H 1.31 3.11 25.45", "H -0.46 3.11 25.41", "H -0.49 0.62 25.63", "H 1.27 0.57 25.60", "H 1.36 1.89 27.73", "H -0.39 2.05 27.72", "H 1.08 -0.65 27.90", "H -0.67 -0.42 27.92", "H -0.37 1.05 30.02", "H 1.33 0.57 30.03", "H -0.95 -0.94 30.61", "H -1.43 3.17 14.84", "H -5.63 3.75 15.21"]}, "run_times": ["rev-vdW-DF2 relaxation of a molecule in VASP, with the learned potential PET-MAD-S choosing the steps, 4 runs (41 atoms): 391 to 635 s each on 32 vCPUs (AMD EPYC).", "single points of a molecule in VASP, in rev-vdW-DF2, optB88-vdW, BEEF-vdW (41 atoms): 490 s on 32 vCPUs (AMD EPYC).", "single points of a molecule in VASP, in r²SCAN+rVV10 (41 atoms): 431 s on 32 vCPUs (AMD EPYC).", "search over packings with the learned potential PET-MAD-S and D3, 20 runs (74 to 154 atoms): 866 to 2,458 s each on 32 vCPUs (AMD EPYC, Intel Xeon).", "rev-vdW-DF2 relaxation in VASP, with the learned potential PET-MAD-S choosing the steps, 12 runs (72 to 154 atoms): 538 to 2,185 s each on 32 vCPUs (AMD EPYC, Intel Xeon).", "rev-vdW-DF2 relaxation in VASP, with the learned potential PET-MAD-S choosing the steps, 3 runs (48 atoms): 909 to 5,595 s each on 16 vCPUs (AMD EPYC, Intel Xeon).", "single points in VASP, in rev-vdW-DF2, optB88-vdW, BEEF-vdW, 4 runs (72 to 154 atoms): 796 to 1,187 s each on 32 vCPUs (AMD EPYC).", "single points in VASP, in r²SCAN+rVV10, 5 runs (48 to 154 atoms): 847 to 2,960 s each on 32 vCPUs (AMD EPYC).", "single points in VASP, in rev-vdW-DF2, with spin, 3 runs (89 to 154 atoms): 872 to 2,504 s each on 32 vCPUs (AMD EPYC).", "single points in VASP, in rev-vdW-DF2, optB88-vdW, BEEF-vdW (48 atoms): 981 s on 16 vCPUs (AMD EPYC).", "search over packings with the learned potential PET-MAD-S and D3, 10 runs (61 to 89 atoms): 234 to 685 s each on 16 vCPUs (AMD EPYC, Intel Xeon)."]}